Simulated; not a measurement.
{"series": "The cleavage of bcc Mo on (1 0 0), with H between sites", "what_changes": "the coverage", "about": "These values are gathered from the members' own records, and the series may have further members that aren't given here. A pair of members is compared in the methods that have both. The methods disagree on it if two put it in opposite orders, each by more than any stated margin, and it's otherwise too close to tell if one is within that margin. Signs are counted likewise. A percentage is null where the mean size is within the margin. Agreement between methods doesn't show that they're right.", "quantities": [{"quantity": "the change in the relaxed work of separation, in eV for each guest", "methods_and_checks": ["The work of separation is the energy to part the crystal at a cut, per unit area, and so is the sum of the two new faces' energies. The rigid one moves the two sides apart with no atom relaxed, and the traction is its slope with the opening. The relaxed work's change for each guest is the guest's energy on the new face less that in the crystal, which is the segregation energy in Rice and Wang's theory of embrittlement. A negative one weakens the crystal. The number of guests is fixed, as in a fast fracture, and every cell is neutral. r²SCAN relaxed a member in VASP 6.6.1 (a patched build), and any other functional is a single point on its structures, strained to its own lattice but for HSE06 and r²SCAN+rVV10. On the cases calculated so far, the main method passed its check against published measurements, most of them taken from abstracts or at second hand: against hydrogen's measured heats of adsorption on metals, less those of solution, the sign was right in 16 of 16. The size was off by 27% (0.19 eV) at the median of 16, and typically 1.3 times the measured one, and the order was right in 96% of the pairs whose measurements differ by over 30%."], "members": [{"member": "2.52 per nm²", "note": "From either of two starts, a single point for PBEsol's value kept under half the moments of the state that it repeats, so it may be another magnetic state's. From either of two starts, a single point for RPBE's value kept under half the moments of the state that it repeats, so it may be another magnetic state's. r²SCAN gave the host's atoms at the faces moments of up to 0.74 μB, though the crystal isn't a magnet. It tends to overstate metals' magnetism.", "r2SCAN": -1.42, "PBEsol": -1.3, "RPBE": -1.36, "r2SCAN+rVV10": -1.41}, {"member": "5.03 per nm²", "note": "From either of two starts, a single point for PBEsol's value kept under half the moments of the state that it repeats, so it may be another magnetic state's. From either of two starts, a single point for RPBE's value kept under half the moments of the state that it repeats, so it may be another magnetic state's. r²SCAN gave the host's atoms at the faces moments of up to 0.74 μB, though the crystal isn't a magnet. It tends to overstate metals' magnetism.", "r2SCAN": -1.42, "PBEsol": -1.31, "RPBE": -1.36, "r2SCAN+rVV10": -1.42}, {"member": "10.07 per nm²", "note": "From either of two starts, a single point for PBEsol's value kept under half the moments of the state that it repeats, so it may be another magnetic state's. From either of two starts, a single point for RPBE's value kept under half the moments of the state that it repeats, so it may be another magnetic state's. The clean slab's relaxation reaches its held middle, whose bonds changed by up to 0.9% and whose forces reach 0.5 eV/Å. So a thicker slab may give a lower work. r²SCAN gave the host's atoms at the faces moments of up to 0.74 μB, though the crystal isn't a magnet. It tends to overstate metals' magnetism.", "r2SCAN": -1.24, "PBEsol": -1.13, "RPBE": -1.16, "r2SCAN+rVV10": -1.25}, {"member": "20.14 per nm²", "note": "From either of two starts, a single point for PBEsol's value kept under half the moments of the state that it repeats, so it may be another magnetic state's. From either of two starts, a single point for RPBE's value kept under half the moments of the state that it repeats, so it may be another magnetic state's. The clean slab's relaxation reaches its held middle, whose bonds changed by up to 0.9% and whose forces reach 0.5 eV/Å. So a thicker slab may give a lower work. r²SCAN gave the host's atoms at the faces moments of up to 0.74 μB, though the crystal isn't a magnet. It tends to overstate metals' magnetism.", "r2SCAN": -0.97, "PBEsol": -0.87, "RPBE": -0.9, "r2SCAN+rVV10": -0.98}], "agreement": {"margin": 0.03, "all methods": {"on_each_member's_sign": {"agree": 4, "disagree": 0}, "on_each_pair's_order": {"agree": 5, "disagree": 0, "too_close_to_tell": 1}}, "PBEsol against r2SCAN": {"on_each_member's_sign": {"agree": 4, "disagree": 0}, "on_each_pair's_order": {"agree": 5, "disagree": 0, "too_close_to_tell": 1}, "mean_difference": 0.11, "mean_absolute_difference_as_percent_of_the_mean_size": 8.7, "mean_absolute_difference_in_changes_between_members_as_percent_of_their_mean_size": 3.9}, "RPBE against r2SCAN": {"on_each_member's_sign": {"agree": 4, "disagree": 0}, "on_each_pair's_order": {"agree": 5, "disagree": 0, "too_close_to_tell": 1}, "mean_difference": 0.0675, "mean_absolute_difference_as_percent_of_the_mean_size": 5.3, "mean_absolute_difference_in_changes_between_members_as_percent_of_their_mean_size": 4.6}, "r2SCAN+rVV10 against r2SCAN": {"on_each_member's_sign": {"agree": 4, "disagree": 0}, "on_each_pair's_order": {"agree": 5, "disagree": 0, "too_close_to_tell": 1}, "mean_difference": -0.0025, "mean_absolute_difference_as_percent_of_the_mean_size": 0.6, "mean_absolute_difference_in_changes_between_members_as_percent_of_their_mean_size": 4.6}}}, {"quantity": "the change in the peak of the rigid traction, in per cent", "methods_and_checks": ["The work of separation is the energy to part the crystal at a cut, per unit area, and so is the sum of the two new faces' energies. The rigid one moves the two sides apart with no atom relaxed, and the traction is its slope with the opening. The relaxed work's change for each guest is the guest's energy on the new face less that in the crystal, which is the segregation energy in Rice and Wang's theory of embrittlement. A negative one weakens the crystal. The number of guests is fixed, as in a fast fracture, and every cell is neutral. r²SCAN relaxed a member in VASP 6.6.1 (a patched build), and any other functional is a single point on its structures, strained to its own lattice but for HSE06 and r²SCAN+rVV10. On the cases calculated so far, the main method passed its check against published measurements, most of them taken from abstracts or at second hand: against hydrogen's measured heats of adsorption on metals, less those of solution, the sign was right in 16 of 16. The size was off by 27% (0.19 eV) at the median of 16, and typically 1.3 times the measured one, and the order was right in 96% of the pairs whose measurements differ by over 30%."], "members": [{"member": "2.52 per nm²", "note": "From either of two starts, a single point for PBEsol's value kept under half the moments of the state that it repeats, so it may be another magnetic state's. From either of two starts, a single point for RPBE's value kept under half the moments of the state that it repeats, so it may be another magnetic state's. r²SCAN gave the host's atoms at the faces moments of up to 0.74 μB, though the crystal isn't a magnet. It tends to overstate metals' magnetism.", "r2SCAN": -6.8, "PBEsol": -5.8, "RPBE": -6.6, "r2SCAN+rVV10": -6.6}, {"member": "5.03 per nm²", "note": "From either of two starts, a single point for PBEsol's value kept under half the moments of the state that it repeats, so it may be another magnetic state's. From either of two starts, a single point for RPBE's value kept under half the moments of the state that it repeats, so it may be another magnetic state's. r²SCAN gave the host's atoms at the faces moments of up to 0.74 μB, though the crystal isn't a magnet. It tends to overstate metals' magnetism.", "r2SCAN": -14.2, "PBEsol": -12.6, "RPBE": -13.9, "r2SCAN+rVV10": -13.7}, {"member": "10.07 per nm²", "note": "From either of two starts, a single point for PBEsol's value kept under half the moments of the state that it repeats, so it may be another magnetic state's. From either of two starts, a single point for RPBE's value kept under half the moments of the state that it repeats, so it may be another magnetic state's. The clean slab's relaxation reaches its held middle, whose bonds changed by up to 0.9% and whose forces reach 0.5 eV/Å. So a thicker slab may give a lower work. r²SCAN gave the host's atoms at the faces moments of up to 0.74 μB, though the crystal isn't a magnet. It tends to overstate metals' magnetism.", "r2SCAN": -18.3, "PBEsol": -17.0, "RPBE": -18.8, "r2SCAN+rVV10": -17.7}, {"member": "20.14 per nm²", "note": "From either of two starts, a single point for PBEsol's value kept under half the moments of the state that it repeats, so it may be another magnetic state's. From either of two starts, a single point for RPBE's value kept under half the moments of the state that it repeats, so it may be another magnetic state's. The clean slab's relaxation reaches its held middle, whose bonds changed by up to 0.9% and whose forces reach 0.5 eV/Å. So a thicker slab may give a lower work. r²SCAN gave the host's atoms at the faces moments of up to 0.74 μB, though the crystal isn't a magnet. It tends to overstate metals' magnetism.", "r2SCAN": -31.0, "PBEsol": -24.1, "RPBE": -28.5, "r2SCAN+rVV10": -30.0}], "agreement": {"margin": 1.0, "all methods": {"on_each_member's_sign": {"agree": 4, "disagree": 0}, "on_each_pair's_order": {"agree": 6, "disagree": 0}}, "PBEsol against r2SCAN": {"on_each_member's_sign": {"agree": 4, "disagree": 0}, "on_each_pair's_order": {"agree": 6, "disagree": 0}, "mean_difference": 2.7, "mean_absolute_difference_as_percent_of_the_mean_size": 15.4, "mean_absolute_difference_in_changes_between_members_as_percent_of_their_mean_size": 23.5}, "RPBE against r2SCAN": {"on_each_member's_sign": {"agree": 4, "disagree": 0}, "on_each_pair's_order": {"agree": 6, "disagree": 0}, "mean_difference": 0.625, "mean_absolute_difference_as_percent_of_the_mean_size": 5.0, "mean_absolute_difference_in_changes_between_members_as_percent_of_their_mean_size": 11.9}, "r2SCAN+rVV10 against r2SCAN": {"on_each_member's_sign": {"agree": 4, "disagree": 0}, "on_each_pair's_order": {"agree": 6, "disagree": 0}, "mean_difference": 0.575, "mean_absolute_difference_as_percent_of_the_mean_size": 3.3, "mean_absolute_difference_in_changes_between_members_as_percent_of_their_mean_size": 3.3}}}]}